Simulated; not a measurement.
{"title": "Diffusion of Ag through TiC, as an interstitial", "series": ["Ag in conducting carbides, between the sites", "Guests in TiC, between the sites"], "method": "Plane-wave PAW DFT in our DFT code, in a neutral periodic cell of the ideal crystal, of fixed size, at 0 K, with no zero-point energy or spin–orbit coupling. The learned potentials PET-MAD-S 1.6 and PET-OMat-S 1.0 proposed starting structures, and give none of the values. r²SCAN relaxed them with quicker settings: a 2×2×2 k-mesh, a smearing of 0.2 eV, coarser grids, larger cores for a host's late metals, and plane waves that fade out around 390 eV. r²SCAN's energies are single points at those structures, on a 6×6×6 mesh (interpolated from a coarser one) with that cutoff at 450 eV and a search for lower electronic and magnetic states, and are extrapolated from a smearing of 0.1 eV to none. PBEsol, RPBE and optB86b-vdW gave single points on the coarse mesh, with spin only where r²SCAN has moments and with those structures stretched to each one's own lattice, and take r²SCAN's correction for the mesh. HSE06 did likewise at r²SCAN's lattice, for r²SCAN's lowest form and highest saddle alone, though a hybrid on so coarse a mesh is unreliable in a conductor.", "search": "As the barrier was high, each potential led a search of its own. In the one that is kept, the potential found 9 forms and tried 56 paths between them. Over both, r²SCAN made 45 relaxations, screened the saddles that could matter by single points, and made 21 climbing-image elastic bands, from bent starts. No saddle's vibrations were calculated. The search lets the guest push out a host atom that stays near, but adds no other defect to the ideal crystal. This is diffusion through the perfect lattice, while in a real film grain boundaries are often much faster.", "definitions": "The migration barrier is the highest saddle of the lowest path found on which the guest can travel without end, over the defect's lowest form. The highest saddle over the guest's own element is the solution energy plus the barrier. The guest comes from face-centred cubic Ag. The host's formation energy takes its carbon from diamond. A relaxation volume is by how much the defect would swell a free crystal, and directions are on the conventional cell's three axes.", "known_errors": "Interstitials' barriers in compounds haven't been checked against measurements. In tests, a final mesh 1.6 times as dense moved 9 barriers by 0.01 eV on average (0.4% of their size, and 0.03 eV at most), and 21 vacancies' formation energies by 0.03 eV on average (1.4% of their size, and 0.13 eV at most). Cells of twice the size moved 14 barriers by 0.09 eV on average (3.0% of their size, and 0.39 eV at most), and 12 vacancies' formation energies by 0.07 eV on average (2.3% of their size, and 0.29 eV at most). VASP in our DFT code's place moved 7 barriers by 0.01 eV on average (0.3% of their size, and 0.02 eV at most), and 4 vacancies' formation energies by 0.01 eV on average (0.3% of their size, and 0.02 eV at most). The search can miss a lower path or form. Of 53 routes that a test searched again, twice as hard and with other potentials, 4 ended with a saddle or a resting form over 0.1 eV lower, and 2 with one that much higher, by up to 23% of the barrier. ", "host": {"name": "TiC", "structure": "rock salt", "space_group": "Fm-3m (225)", "r²SCAN lattice constants, Å": [4.328, 4.328, 4.328], "r²SCAN bulk modulus, GPa": 263, "supercell": "128 sites, at least 12.24 Å from their images", "formation energy, eV per atom": {"r²SCAN": -1.04, "PBEsol": -0.93, "RPBE": -0.88, "optB86b-vdW": -0.97}, "r²SCAN mean Bader charges, e": {"Ti": 1.79, "C": -1.79}, "r²SCAN chemical potentials, in eV from the pure elements'": {"Ti-rich (where C vacancies cost nothing)": {"Ti": -1.29, "C": -0.8}, "C-rich": {"Ti": -2.09, "C": 0.0}}}, "values": {"migration barrier, eV": {"r²SCAN": 3.83, "PBEsol": 4.1, "RPBE": 3.87, "optB86b-vdW": 3.9, "HSE06": 4.03}, "solution energy, eV": {"r²SCAN": 7.85, "PBEsol": 7.52, "RPBE": 7.4, "optB86b-vdW": 7.65}, "highest saddle over the guest's own element, eV": {"r²SCAN": 11.67, "PBEsol": 11.62, "RPBE": 11.26, "optB86b-vdW": 11.55}, "directions": "That barrier is for travel in all three dimensions.", "with the guest never resting on a host atom's site": {"lowest such form over the lowest of all, eV": {"r²SCAN": 3.1, "PBEsol": 3.54, "RPBE": 3.26, "optB86b-vdW": 3.32}, "migration barrier from that form, eV": {"r²SCAN": 0.98, "PBEsol": 0.85, "RPBE": 0.86, "optB86b-vdW": 0.83}}, "agreement": "r²SCAN, PBEsol, RPBE and optB86b-vdW put the migration barrier from 3.83 to 4.10 eV, a spread of 7% of r²SCAN's value."}, "rates": {"about": "Each is log₁₀ of a rate in s⁻¹, as ν exp(−E/kT) with that functional's energy. ν is 6.9 THz, the frequency in a sine-shaped well of the limiting hop's r²SCAN height, length and mass. That leaves out the entropy and the number of equivalent hops, which can add two or more decades, and an error of 0.1 eV is 0.75 decades at 400 °C.", "one interstitial's passages over the highest saddle": {"100 °C": {"r²SCAN": -38.8, "PBEsol": -42.6, "RPBE": -39.4, "optB86b-vdW": -39.8}, "400 °C": {"r²SCAN": -15.8, "PBEsol": -17.9, "RPBE": -16.1, "optB86b-vdW": -16.3}, "800 °C": {"r²SCAN": -5.1, "PBEsol": -6.4, "RPBE": -5.3, "optB86b-vdW": -5.5}}}, "the lowest form, in r²SCAN": {"form": "The guest is on a site of C, 0.1 Å from its centre. An atom of C (2.2 Å from the guest) lies off the sites, 1.46 Å from an atom of C.", "guest's nearest atoms' distances, Å": {"C": [2.2], "Ti": [2.4, 2.4, 2.42, 2.48, 2.49, 2.53]}, "guest's Bader charge, e": -0.38, "guest's Bader volume, Å³": 15.4, "guest's moment, μB": 0.0, "relaxation volume, Å³": 22.5, "atoms around the guest (x y z from it, Å)": "C 1.11 -1.09 -1.56; Ti -2.40 -0.05 -0.03; Ti 0.07 2.40 -0.03; Ti 0.08 -0.07 2.42; Ti 0.12 -2.48 0.03; Ti 2.48 -0.10 0.03; Ti -0.13 0.14 -2.53; C -2.10 2.11 -0.03; C -2.10 -0.06 2.14; C 0.21 -2.08 -2.15; C 0.07 2.11 2.14; C 2.10 -0.20 -2.16; C -2.08 -2.21 -0.03; C 2.22 2.08 -0.03; C -2.15 -0.04 -2.21; C 0.06 2.16 -2.21; C 0.08 -2.23 2.14; C 2.24 -0.07 2.14; C 2.32 -2.31 0.02"}, "the highest saddle, in r²SCAN": {"on a hop in which": "an atom of C moves 1.92 Å and the guest moves 1.77 Å", "guest's nearest atoms' distances, Å": {"C": [1.93, 2.29, 2.29, 2.31], "Ti": [2.23, 2.24, 2.24]}, "guest's Bader charge, e": 0.03, "guest's Bader volume, Å³": 12.8, "guest's moment, μB": 0.0, "relaxation volume, Å³": 26.5, "atoms around the guest (x y z from it, Å)": "C -1.15 1.10 1.10; Ti 1.93 0.79 0.79; Ti -0.82 0.78 -1.93; Ti -0.82 -1.93 0.78; C 1.54 0.66 -1.56; C 1.54 -1.56 0.66; C -0.68 -1.56 -1.56; Ti 1.52 -1.55 -1.55; Ti -0.63 2.90 0.62; Ti -0.63 0.62 2.91; Ti -2.95 0.61 0.61; C 1.56 2.82 0.65; C 1.56 0.65 2.82; C -0.67 2.82 -1.58; C -0.67 -1.58 2.82; C -2.85 0.64 -1.58; C -2.85 -1.58 0.64"}, "path": {"about": "Energies here are r²SCAN's with the quicker settings, over form A, which is the lowest with the final ones. These hops can be repeated without end, and each round advances the guest by 2.16 Å along [0 1 0] on average.", "forms": {"A": {"energy, eV": 0.0, "form": "The guest is on a site of C, 0.1 Å from its centre. An atom of C (2.2 Å from the guest) lies off the sites, 1.46 Å from an atom of C."}, "B": {"energy, eV": 3.08, "form": "The guest lies off the sites, 1.86 Å from the nearest."}, "C": {"energy, eV": 1.12, "form": "The guest is on a site of C, 0.11 Å from its centre. Empty or shared site: C (2.9 Å from the guest). An atom of C (2.3 Å from the guest) lies off the sites, 1.26 Å from an atom of C. An atom of C (3.3 Å from the guest) lies off the sites, 1.26 Å from an atom of C."}}, "hops": [{"from": "A", "to": "B", "in which": "an atom of C moves 1.92 Å and the guest moves 1.77 Å", "top, eV": 3.81}, {"from": "B", "to": "A", "in which": "an atom of C moves 1.92 Å and the guest moves 1.77 Å", "top, eV": 3.81}, {"from": "A", "to": "C", "in which": "an atom of C moves 1.18 Å", "top, eV": 1.38}, {"from": "C", "to": "A", "in which": "an atom of C moves 1.18 Å", "top, eV": 1.38}]}, "run_times": ["r²SCAN relaxation of the perfect supercell, in our DFT code (128 atoms): 61 s on 16 vCPUs (AMD EPYC).", "r²SCAN single points at the full cutoff, on the fine mesh with a search for lower electronic states, and on the coarse mesh, in our DFT code, 5 runs (128 to 129 atoms): 269 to 1,518 s each on 32 vCPUs (AMD EPYC, Intel Xeon).", "single points in PBEsol, RPBE, optB86b-vdW, in our DFT code, 2 runs (128 to 129 atoms): 108 to 414 s each on 8 vCPUs (AMD EPYC).", "relaxations of a reference crystal or molecule in each functional, in our DFT code, 8 runs (1 to 8 atoms): 5 to 16 s each on 8 vCPUs (AMD EPYC, Intel Xeon).", "a search for forms and paths with the learned potential PET-OMat-S 1.0, which only proposes structures (129 atoms): 1,497 s on 8 vCPUs (AMD EPYC).", "a stretch of the search for the lowest path, which is many r²SCAN relaxations and elastic bands, in our DFT code, 5 runs (129 atoms): 6 to 3,195 s each on 16 vCPUs (AMD EPYC).", "a search for forms and paths with the learned potential PET-MAD-S 1.6, which only proposes structures (129 atoms): 5,335 s on 8 vCPUs (AMD EPYC).", "single points in HSE06, in our DFT code (129 atoms): 42 s on one H100."]}